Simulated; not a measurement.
{"formula": "Ti3Ir3Ge2Si", "space_group": "P-62m", "property": "Bader charges", "method": {"name": "r²SCAN, with Bader's analysis of the density", "program": "our DFT code", "known_error": "In our tests on over 100 crystals, our DFT code's and VASP's mean charges of an element differed by 0.01 e in the median, and by about 0.3 e at most, in perchlorates, where our DFT code's match a calculation with all the electrons."}, "notes": ["A Bader charge is not an oxidation state: in a salt it's usually smaller, and in an alloy it also counts how the atoms share the space.", "Our own script averages the atoms' charges, and gives any maximum of the density on a bond between two like atoms of a non-metal or metalloid to those atoms.", "Electrons between the atoms, as in an electride, count as an atom's unless the density has a maximum there.", "The values leave out spin–orbit coupling."], "structure": {"cell": {"a": 6.399, "c": 3.775}, "sites": [["Ti", "3f", 0.4199, 0, 0], ["Ir", "3g", 0.7542, 0, 0.5], ["Ge", "2d", "1/3", "2/3", 0.5], ["Si", "1a", 0, 0, 0]], "relaxed_in": "r²SCAN", "starting_structure": "a guess, made by putting other elements into another crystal's structure, and relaxing or resizing it with learned potentials"}, "values": {"mean_charges_e": {"Ti": 1.49, "Ir": -1.37, "Ge": -0.57, "Si": 0.78}, "mean_basin_volumes_Å3": {"Ti": 10.1, "Ir": 20.3, "Ge": 16.3, "Si": 10.1}}, "ground_state": {"method": "r²SCAN", "program": "our DFT code", "energy_above_hull_meV_per_atom": 0, "magnetic_order": "none"}, "run_times": {"this_property": ["Our DFT code, r²SCAN single point with Bader charges (9 atoms, 832 k-points): 41 s on 4 vCPUs (AMD EPYC)."]}}